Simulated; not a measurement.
{"subject": "Diffusion of the Ti vacancy along the coincidence interface of C54 TiSi2(001) with Ru(0001)", "series": ["Vacancies, alone or with a guest, diffusing along the coincidence interface of C54 TiSi2(001) with Ru(0001), in which the moving element changes", "Diffusion of the Ti vacancy along interfaces of TiSi2 (C54), in which the liner or cap changes"], "method": "Plane-wave PAW r²SCAN, at a cutoff of 450 eV, with no spin–orbit coupling, zero-point energy, tunnelling or entropy. The periodic cell has 132 sites and one defect, 9.5 Å from its images. Its size is fixed, as are the atoms at its second interface, 14.9 Å away through the TiSi2 and 8.3 Å on the other side. The perfect crystal's cell has 96 sites, and meshes that are about as dense. A learned potential proposed the defect's forms and the hops between them, some of several atoms at once, from 4.5 Å into the TiSi2, where heights are negative, to 1.0 Å beyond the interface. An optimiser of ours then relaxed on r²SCAN's forces the forms that might be lowest, and the forms and saddles of the lowest routes, aiming at 0.03 eV/Å, on 6 k-points and with a Gaussian smearing of 0.25 eV. Those runs had no spin. Each relaxed hop was traced from end to end, in steps that move no atom by more than about 1 Å, so a short one may have no points but its ends and its top. No frequencies were calculated. Each energy is a single point on 31 k-points, with a search for lower electronic states, extrapolated from a smearing of 0.15 eV. There the program solves a few k-points and interpolates to the rest, and the search's trials take a coarser mesh. The other methods are such single points on r²SCAN's deciding structures, on 31 k-points, scaled to their own volume of TiSi2: PBEsol (360 eV, lengths × 0.996) and RPBE (360 eV, lengths × 1.0114). Lengths, charges and moments are r²SCAN's. A route is a chain of hops that carries the defect on without end, at least partly along the named direction, and its migration barrier is its highest point over that defect's lowest form. Either element could hop into the vacancy, making antisites near it (up to three in the search's starts), so the defect is any such group that lacks one Ti atom, and it travels whole. Routes that need a second vacancy are left out. The clean interface has the crystal's composition, and a strongly bound defect may mean that a real one doesn't. Each migration barrier counts from the lowest state in its own cell, so where the interface binds the mover it can have a higher one than the crystal and still carry more.", "known_errors": "In random cases without a gap, a second search, twice as hard and on another potential, changed the easiest direction's value by 0.03 eV on average (2% of the mean value), and by over 0.1 eV in 4 of 32, and the other direction's by 0.02 eV on average (1% of the mean value), and by over 0.1 eV in 3 of 32. In tests, mostly of metals' grain boundaries, a new search in a cell of about twice the area changed the easiest direction's value by 0.15 eV on average (8% of the mean value), and by over 0.1 eV in 7 of 12, and the other direction's by 0.13 eV on average (6% of the mean value), and by over 0.1 eV in 3 of 11. One ordered boundary or interface at 0 K isn't a real one, which is more disordered and has many routes. ", "lab_check": "This sort missed its lab check, of activation energies along wires' interfaces. Differences between liners or caps were off by 0.39 eV, or 128% of their measured size. Real liners and caps are often amorphous, and ours are crystals.", "clean_interface": {"method": "r²SCAN", "surface_cells_of_wire_and_partner": [1, 3], "angle_between_their_shortest_lattice_vectors_deg": 29.9, "wire_strain_percent": 0, "partner_principal_strains_percent": [2.0, 1.4], "wire_thickness_A": 14.9, "partner_thickness_A": 8.4, "wire_atoms_in_a_full_layer": 12, "wire_atoms_added_at_the_interface": 0, "wires_outer_layers": [{"atoms": 12, "spacing_from_the_partners_first_layer_A": 1.99}], "pairs_across_the_interface": {"Si-Ru": {"shortest_A": 2.45, "within_3.08_A": {"pairs_per_nm2": 30.5, "mean_A": 2.51}}, "Ti-Ru": {"shortest_A": 2.61, "within_3.67_A": {"pairs_per_nm2": 15.3, "mean_A": 2.63}}}, "work_of_separation_J_m2": 4.92, "work_of_parting_one_layer_within_the_wire_J_m2": 3.43, "found_by": "learned potentials' searches over translations and the number of the wire's formula units, with the lowest forms relaxed in r²SCAN. The orientation and termination were chosen, and the interface was kept sharp."}, "in_the_perfect_crystal": [{"defect": "the Ti vacancy", "searched": {"PET-MAD": {"starts": 228, "forms": 192, "paths": 189}, "r²SCAN": {"forms": 6, "paths": 1, "further_tops_looked_at": 2}}, "forms": [{"form": "A", "emptiest_Ti_site_before_it_was_emptied": {"neighbours_A": {"Si": [2.55, 2.55, 2.55, 2.55, 2.74, 2.74, 2.74, 2.74, 2.78, 2.78], "Ti": [3.19, 3.19, 3.19, 3.19]}, "next_atom_beyond_those_A": 4.18, "Voronoi_volume_A3": 14.0}, "nearest_atom_to_that_site_now_A": 2.42, "over_the_lowest_form_eV": {"r²SCAN": 0.0}}, {"form": "B", "antisites": ["Si on Ti, 2.5 Å from the empty site"], "element_of_the_empty_site": "Si", "emptiest_Si_site_before_it_was_emptied": {"neighbours_A": {"Si": [2.52, 2.52, 2.67, 2.79, 2.79, 3.19, 3.19, 3.19, 3.19], "Ti": [2.55, 2.55, 2.74, 2.74, 2.78]}, "next_atom_beyond_those_A": 4.18, "Voronoi_volume_A3": 13.9}, "nearest_atom_to_that_site_now_A": 2.52, "over_the_lowest_form_eV": {"r²SCAN": 1.98}}, {"form": "C", "antisites": ["Si on Ti, 2.7 Å from the empty site"], "element_of_the_empty_site": "Si", "emptiest_Si_site_before_it_was_emptied": {"neighbours_A": {"Si": [2.52, 2.52, 2.67, 2.79, 2.79, 3.19, 3.19, 3.19, 3.19], "Ti": [2.55, 2.55, 2.74, 2.74, 2.78]}, "next_atom_beyond_those_A": 4.18, "Voronoi_volume_A3": 13.9}, "nearest_atom_to_that_site_now_A": 2.48, "over_the_lowest_form_eV": {"r²SCAN": 2.3}}, {"form": "D", "antisites": ["Si on Ti, 2.8 Å from the empty site"], "element_of_the_empty_site": "Si", "emptiest_Si_site_before_it_was_emptied": {"neighbours_A": {"Si": [2.52, 2.52, 2.67, 2.79, 2.79, 3.19, 3.19, 3.19, 3.19], "Ti": [2.55, 2.55, 2.74, 2.74, 2.78]}, "next_atom_beyond_those_A": 4.18, "Voronoi_volume_A3": 13.9}, "nearest_atom_to_that_site_now_A": 2.48, "over_the_lowest_form_eV": {"r²SCAN": 2.45}}, {"form": "E", "antisites": ["Si on Ti, 2.5 Å from the empty site"], "atoms_between_sites": ["Si"], "element_of_the_empty_site": "Si", "emptiest_Si_site_before_it_was_emptied": {"neighbours_A": {"Si": [2.52, 2.52, 2.67, 2.79, 2.79, 3.19, 3.19, 3.19, 3.19], "Ti": [2.55, 2.55, 2.74, 2.74, 2.78]}, "next_atom_beyond_those_A": 4.18, "Voronoi_volume_A3": 13.9}, "nearest_atom_to_that_site_now_A": 1.44, "host_atoms_well_off_their_sites": 1, "over_the_lowest_form_eV": {"r²SCAN": 2.48}}, {"form": "F", "antisites": ["Si on Ti, 4.2 Å from the empty site"], "element_of_the_empty_site": "Si", "emptiest_Si_site_before_it_was_emptied": {"neighbours_A": {"Si": [2.52, 2.52, 2.67, 2.79, 2.79, 3.19, 3.19, 3.19, 3.19], "Ti": [2.55, 2.55, 2.74, 2.74, 2.78]}, "next_atom_beyond_those_A": 4.18, "Voronoi_volume_A3": 13.9}, "nearest_atom_to_that_site_now_A": 2.41, "over_the_lowest_form_eV": {"r²SCAN": 2.76}}], "main_hops": [{"hop": 1, "between_forms": ["A", "A"], "atoms_that_move_A": [["Ti", 3.28]], "Ti_at_the_top": {"neighbours_A": {"Si": [2.4, 2.4, 2.46, 2.46]}, "next_atom_beyond_those_A": 3.06, "Voronoi_volume_A3": 18.0, "Bader_charge_e": 1.21}, "top_over_its_two_ends_eV": {"r²SCAN": [3.84, 3.84]}, "top_over_the_lowest_form_eV": {"r²SCAN": 3.84}}], "lowest_route_in_any_direction": {"hops_in_a_repeat": 2, "repeat_A": 5.92, "highest_hop": 1, "migration_barrier_eV": {"r²SCAN": 3.84, "PBEsol": 3.84, "RPBE": 3.57}}}], "at_the_interface": [{"defect": "the Ti vacancy", "searched": {"PET-MAD": {"starts": 671, "forms": 264, "paths": 626}, "r²SCAN": {"forms": 15, "paths": 11, "further_tops_looked_at": 15}}, "forms": [{"form": "A", "emptiest_Ti_site_before_it_was_emptied": {"height_A": -1.11, "neighbours_A": {"Si": [2.52, 2.53, 2.71, 2.74, 2.74, 2.76, 2.77, 2.83], "Ru": [2.61, 2.63, 2.66], "Ti": [3.07, 3.21]}, "next_atom_beyond_those_A": 3.7, "Voronoi_volume_A3": 13.8}, "nearest_atom_to_that_site_now_A": 2.34, "over_the_lowest_form_eV": {"r²SCAN": 0.0}}, {"form": "B", "antisites": ["Si on Ti, 2.5 Å from the empty site"], "element_of_the_empty_site": "Si", "emptiest_Si_site_before_it_was_emptied": {"height_A": -3.19, "neighbours_A": {"Ti": [2.52, 2.55, 2.71, 2.75, 2.79], "Si": [2.53, 2.62, 2.65, 2.77, 2.84]}, "next_atom_beyond_those_A": 3.19, "Voronoi_volume_A3": 14.1}, "nearest_atom_to_that_site_now_A": 2.5, "over_the_lowest_form_eV": {"r²SCAN": 0.42}}, {"form": "C", "antisites": ["Si on Ti, 2.5 Å from the empty site"], "element_of_the_empty_site": "Si", "emptiest_Si_site_before_it_was_emptied": {"height_A": -3.2, "neighbours_A": {"Si": [2.52, 2.65, 2.66, 2.77, 2.84], "Ti": [2.53, 2.53, 2.72, 2.75, 2.79]}, "next_atom_beyond_those_A": 3.17, "Voronoi_volume_A3": 14.1}, "nearest_atom_to_that_site_now_A": 2.49, "over_the_lowest_form_eV": {"r²SCAN": 0.55}}, {"form": "D", "antisites": ["Si on Ti, 2.7 Å from the empty site"], "element_of_the_empty_site": "Si", "emptiest_Si_site_before_it_was_emptied": {"height_A": -0.94, "neighbours_A": {"Ru": [2.45, 2.51, 2.57], "Ti": [2.61, 2.74, 2.76, 2.77], "Si": [2.62, 2.68, 2.74, 2.83]}, "next_atom_beyond_those_A": 3.22, "Voronoi_volume_A3": 13.6}, "nearest_atom_to_that_site_now_A": 2.35, "over_the_lowest_form_eV": {"r²SCAN": 0.66}}, {"form": "E", "antisites": ["Si on Ti, 2.7 Å from the empty site"], "element_of_the_empty_site": "Si", "emptiest_Si_site_before_it_was_emptied": {"height_A": -0.94, "neighbours_A": {"Ru": [2.45, 2.49, 2.58], "Ti": [2.58, 2.71, 2.74, 2.83], "Si": [2.66, 2.68, 2.74, 2.83]}, "next_atom_beyond_those_A": 3.21, "Voronoi_volume_A3": 13.6}, "nearest_atom_to_that_site_now_A": 2.44, "over_the_lowest_form_eV": {"r²SCAN": 0.69}}, {"form": "F", "antisites": ["Si on Ti, 2.7 Å from the empty site"], "element_of_the_empty_site": "Si", "emptiest_Si_site_before_it_was_emptied": {"height_A": -0.94, "neighbours_A": {"Ru": [2.45, 2.49, 2.58], "Ti": [2.58, 2.71, 2.74, 2.83], "Si": [2.66, 2.68, 2.74, 2.83]}, "next_atom_beyond_those_A": 3.21, "Voronoi_volume_A3": 13.6}, "nearest_atom_to_that_site_now_A": 2.37, "over_the_lowest_form_eV": {"r²SCAN": 0.72}}, {"form": "G", "antisites": ["Si on Ti, 2.8 Å from the empty site"], "element_of_the_empty_site": "Si", "emptiest_Si_site_before_it_was_emptied": {"height_A": -0.94, "neighbours_A": {"Ru": [2.45, 2.51, 2.57], "Ti": [2.61, 2.74, 2.76, 2.77], "Si": [2.62, 2.68, 2.74, 2.83]}, "next_atom_beyond_those_A": 3.22, "Voronoi_volume_A3": 13.6}, "nearest_atom_to_that_site_now_A": 2.47, "over_the_lowest_form_eV": {"r²SCAN": 0.79}}, {"form": "H", "antisites": ["Si on Ti, 4.2 Å from the empty site"], "element_of_the_empty_site": "Si", "emptiest_Si_site_before_it_was_emptied": {"height_A": -3.19, "neighbours_A": {"Ti": [2.52, 2.55, 2.71, 2.75, 2.79], "Si": [2.53, 2.62, 2.65, 2.77, 2.84]}, "next_atom_beyond_those_A": 3.19, "Voronoi_volume_A3": 14.1}, "nearest_atom_to_that_site_now_A": 2.48, "over_the_lowest_form_eV": {"r²SCAN": 1.05}}, {"form": "I", "antisites": ["Si on Ti, 4.8 Å from the empty site", "Ti on Si, 2.7 Å from the empty site"], "element_of_the_empty_site": "Ti", "emptiest_Ti_site_before_it_was_emptied": {"height_A": -1.11, "neighbours_A": {"Si": [2.52, 2.53, 2.71, 2.74, 2.74, 2.76, 2.77, 2.83], "Ru": [2.61, 2.63, 2.66], "Ti": [3.07, 3.21]}, "next_atom_beyond_those_A": 3.7, "Voronoi_volume_A3": 13.8}, "nearest_atom_to_that_site_now_A": 2.26, "over_the_lowest_form_eV": {"r²SCAN": 1.3}}, {"form": "J", "antisites": ["Si on Ti, 4.8 Å from the empty site", "Ti on Si, 2.7 Å from the empty site"], "element_of_the_empty_site": "Ti", "emptiest_Ti_site_before_it_was_emptied": {"height_A": -1.11, "neighbours_A": {"Si": [2.52, 2.53, 2.71, 2.74, 2.74, 2.76, 2.77, 2.83], "Ru": [2.61, 2.63, 2.66], "Ti": [3.07, 3.21]}, "next_atom_beyond_those_A": 3.7, "Voronoi_volume_A3": 13.8}, "nearest_atom_to_that_site_now_A": 2.32, "over_the_lowest_form_eV": {"r²SCAN": 1.41}}, {"form": "K", "antisites": ["Si on Ti, 4.8 Å from the empty site", "Ti on Si, 2.8 Å from the empty site"], "element_of_the_empty_site": "Ti", "emptiest_Ti_site_before_it_was_emptied": {"height_A": -1.11, "neighbours_A": {"Si": [2.52, 2.53, 2.71, 2.74, 2.74, 2.76, 2.77, 2.83], "Ru": [2.61, 2.63, 2.66], "Ti": [3.07, 3.21]}, "next_atom_beyond_those_A": 3.7, "Voronoi_volume_A3": 13.8}, "nearest_atom_to_that_site_now_A": 2.38, "over_the_lowest_form_eV": {"r²SCAN": 1.5}}, {"form": "L", "antisites": ["Si on Ti, 4.8 Å from the empty site", "Ti on Si, 2.7 Å from the empty site"], "element_of_the_empty_site": "Ti", "emptiest_Ti_site_before_it_was_emptied": {"height_A": -1.11, "neighbours_A": {"Si": [2.52, 2.53, 2.71, 2.74, 2.74, 2.76, 2.77, 2.83], "Ru": [2.61, 2.63, 2.66], "Ti": [3.07, 3.21]}, "next_atom_beyond_those_A": 3.7, "Voronoi_volume_A3": 13.8}, "nearest_atom_to_that_site_now_A": 2.33, "over_the_lowest_form_eV": {"r²SCAN": 1.6}}, {"form": "M", "antisites": ["Si on Ti, 2.7 Å from the empty site", "Si on Ti, 2.8 Å from the empty site", "Ti on Si, 2.7 Å from the empty site"], "element_of_the_empty_site": "Si", "emptiest_Si_site_before_it_was_emptied": {"height_A": -0.94, "neighbours_A": {"Ru": [2.45, 2.49, 2.58], "Ti": [2.58, 2.71, 2.74, 2.83], "Si": [2.66, 2.68, 2.74, 2.83]}, "next_atom_beyond_those_A": 3.21, "Voronoi_volume_A3": 13.6}, "nearest_atom_to_that_site_now_A": 2.27, "over_the_lowest_form_eV": {"r²SCAN": 1.8}}], "main_hops": [{"hop": 1, "between_forms": ["A", "E"], "atoms_that_move_A": [["Si", 2.81]], "Si_at_the_top": {"height_A": -0.97, "neighbours_A": {"Ru": [2.31, 2.49], "Si": [2.43, 2.51, 2.51], "Ti": [2.74]}, "next_atom_beyond_those_A": 2.98, "Voronoi_volume_A3": 16.0, "Bader_charge_e": 0.25}, "top_over_its_two_ends_eV": {"r²SCAN": [1.31, 0.62]}, "top_over_the_lowest_form_eV": {"r²SCAN": 1.31}}, {"hop": 2, "between_forms": ["I", "F"], "atoms_that_move_A": [["Ti", 2.29]], "Ti_at_the_top": {"height_A": -1.18, "neighbours_A": {"Si": [2.46, 2.48, 2.61, 2.81, 2.82], "Ru": [2.48, 2.89, 2.95], "Ti": [2.69]}, "next_atom_beyond_those_A": 3.19, "Voronoi_volume_A3": 16.0, "Bader_charge_e": 1.27}, "top_over_its_two_ends_eV": {"r²SCAN": [0.21, 0.79]}, "top_over_the_lowest_form_eV": {"r²SCAN": 1.51}}, {"hop": 3, "between_forms": ["K", "M"], "atoms_that_move_A": [["Si", 2.2]], "Si_at_the_top": {"height_A": -0.82, "neighbours_A": {"Ru": [2.29, 2.42, 2.7], "Si": [2.3], "Ti": [2.52, 2.55]}, "next_atom_beyond_those_A": 2.94, "Voronoi_volume_A3": 15.8, "Bader_charge_e": 0.02}, "top_over_its_two_ends_eV": {"r²SCAN": [0.49, 0.19]}, "top_over_the_lowest_form_eV": {"r²SCAN": 1.99}}, {"hop": 4, "between_forms": ["K", "D"], "atoms_that_move_A": [["Ti", 2.6]], "Ti_at_the_top": {"height_A": -1.13, "neighbours_A": {"Si": [2.38, 2.45, 2.57], "Ru": [2.47, 2.81, 2.92]}, "next_atom_beyond_those_A": 3.12, "Voronoi_volume_A3": 17.3, "Bader_charge_e": 1.3}, "top_over_its_two_ends_eV": {"r²SCAN": [0.56, 1.39]}, "top_over_the_lowest_form_eV": {"r²SCAN": 2.05}}, {"hop": 5, "between_forms": ["G", "L"], "atoms_that_move_A": [["Ti", 2.52]], "Ti_at_the_top": {"height_A": -1.12, "neighbours_A": {"Ru": [2.4, 2.85, 2.93], "Si": [2.52, 2.53, 2.58, 2.87], "Ti": [2.72]}, "next_atom_beyond_those_A": 3.09, "Voronoi_volume_A3": 16.8, "Bader_charge_e": 1.27}, "top_over_its_two_ends_eV": {"r²SCAN": [1.43, 0.62]}, "top_over_the_lowest_form_eV": {"r²SCAN": 2.22}}, {"hop": 6, "between_forms": ["J", "E"], "atoms_that_move_A": [["Ti", 2.98]], "Ti_at_the_top": {"height_A": -1.06, "neighbours_A": {"Ru": [2.32, 2.81, 2.9], "Si": [2.51, 2.56, 2.6, 2.94], "Ti": [2.58]}, "next_atom_beyond_those_A": 3.15, "Voronoi_volume_A3": 16.6, "Bader_charge_e": 1.22}, "top_over_its_two_ends_eV": {"r²SCAN": [0.89, 1.62]}, "top_over_the_lowest_form_eV": {"r²SCAN": 2.31}}, {"hop": 7, "between_forms": ["J", "I"], "atoms_that_move_A": [["Si", 2.82], ["Si", 2.31]], "Si_at_the_top": {"height_A": -1.01, "neighbours_A": {"Ru": [2.37, 2.46], "Si": [2.43, 2.43], "Ti": [2.53]}, "next_atom_beyond_those_A": 2.79, "Voronoi_volume_A3": 15.0, "Bader_charge_e": 0.04}, "top_over_its_two_ends_eV": {"r²SCAN": [0.98, 1.1]}, "top_over_the_lowest_form_eV": {"r²SCAN": 2.4}}, {"hop": 8, "between_forms": ["L", "M"], "atoms_that_move_A": [["Si", 2.72]], "Si_at_the_top": {"height_A": -0.78, "neighbours_A": {"Ru": [2.27, 2.39], "Si": [2.39, 2.58], "Ti": [2.54]}, "next_atom_beyond_those_A": 2.84, "Voronoi_volume_A3": 16.1, "Bader_charge_e": 0.25}, "top_over_its_two_ends_eV": {"r²SCAN": [0.85, 0.64]}, "top_over_the_lowest_form_eV": {"r²SCAN": 2.44}}], "lowest_route_along_[110]": {"hops_in_a_repeat": 5, "repeat_A": {"[110]": 4.76, "the normal to [110]": 0.0}, "highest_hop": 7, "migration_barrier_eV": {"r²SCAN": 2.4, "PBEsol": 2.42, "RPBE": 2.2}}, "lowest_route_along_the_normal_to_[110]": {"hops_in_a_repeat": 6, "repeat_A": {"[110]": 2.4, "the normal to [110]": 4.13}, "highest_hop": 8, "migration_barrier_eV": {"r²SCAN": 2.44, "PBEsol": 2.55, "RPBE": 2.28}}}], "result": {"in the perfect crystal": {"migration_barrier_eV": {"r²SCAN": 3.84, "PBEsol": 3.84, "RPBE": 3.57}}, "along [110]": {"migration_barrier_eV": {"r²SCAN": 2.4, "PBEsol": 2.42, "RPBE": 2.2}}, "along the normal to [110]": {"migration_barrier_eV": {"r²SCAN": 2.44, "PBEsol": 2.55, "RPBE": 2.28}}, "segregation_energy_eV_negative_if_bound": {"r²SCAN": -1.15, "PBEsol": -1.1, "RPBE": -1.04}, "easiest_top_over_the_lowest_state_in_the_perfect_crystal_eV": {"r²SCAN": 1.25, "PBEsol": 1.32, "RPBE": 1.16}, "easiest_direction_less_the_perfect_crystal_eV": {"r²SCAN": -1.45, "PBEsol": -1.42, "RPBE": -1.37}, "agreement": "The methods agree on the sign. In r²SCAN, PBEsol and RPBE the migration barrier is lower along the interface. They span 0.08 eV, or 6% of the largest.", "with_the_segregation_energy_counted": {"about": "That difference plus the segregation energy is the change in the activation energy of the flux that this defect carries, while it's dilute and in equilibrium with the perfect crystal. A strongly bound one soon fills its sites, and then gains less. Another defect may carry more.", "easiest_direction_less_the_perfect_crystal_eV": {"r²SCAN": -2.6, "PBEsol": -2.52, "RPBE": -2.41}, "agreement": "The methods agree on the sign. In r²SCAN, PBEsol and RPBE that flux has a lower activation energy along the interface. They span 0.19 eV, or 7% of the largest."}, "log10_rates": {"about": "The common logarithm of (kT/h) exp(−E/kT), per second, with that migration barrier as E. The prefactor is assumed, and entropies and correlation are left out, so it may be off by a few powers of ten. It's for a defect that is already there.", "at_100_C": {"easiest direction": {"r²SCAN": -19.5, "PBEsol": -19.8, "RPBE": -16.8, "spread": 3.0}, "perfect crystal": {"r²SCAN": -39.0, "PBEsol": -39.0, "RPBE": -35.3, "spread": 3.7}}, "at_400_C": {"easiest direction": {"r²SCAN": -4.8, "PBEsol": -5.0, "RPBE": -3.3, "spread": 1.7}, "perfect crystal": {"r²SCAN": -15.6, "PBEsol": -15.6, "RPBE": -13.6, "spread": 2.0}}}}, "structures": {"of": "the Ti vacancy, at the interface, relaxed in r²SCAN", "cell_A": [[9.5153, 0.0, 0.0], [4.7153, 8.2648, 0.0], [-1.969, -2.0813, 23.2306]], "interface_at_z_A": 11.62, "symbols": "Si Si Si Si Ru Ru Ru Ru Ru Ru Si Si Si Si Ru Ru Ru Ru Ru Ru Ti Ti Ti Ti Si Si Si Si Si Si Si Si Si Si Si Si Si Si Si Si Si Si Si Si Si Si Si Si Ru Ru Ru Ru Ru Ru Ru Ru Ru Ru Ru Ru Ru Ru Ru Ru Ru Ru Si Si Si Si Si Si Si Si Si Si Si Si Si Si Si Si Si Si Si Si Si Si Si Si Ru Ru Ru Ru Ru Ru Ru Ru Ru Ru Ru Ru Ru Ru Ru Ru Ru Ru Ti Ti Ti Ti Ti Ti Ti Ti Ti Ti Ti Ti Ti Ti Ti Ti Ti Ti Ti Ti Ti Ti Ti", "lowest_form_A": [[4.1, -1.3, 20.88], [6.51, -0.01, 20.89], [-0.66, -1.3, 20.88], [1.76, -0.01, 20.89], [0.09, -2.74, 18.99], [4.83, 0.02, 18.95], [4.85, -2.74, 18.99], [2.44, -1.38, 18.91], [2.47, -4.11, 18.95], [7.2, -1.38, 18.91], [11.22, 2.83, 20.88], [13.63, 4.13, 20.89], [6.46, 2.83, 20.88], [8.87, 4.13, 20.89], [7.21, 1.39, 18.99], [11.94, 4.15, 18.95], [11.97, 1.39, 18.99], [9.56, 2.75, 18.91], [9.59, 0.02, 18.95], [14.32, 2.75, 18.91], [4.13, 1.4, 21.06], [1.77, -2.74, 21.06], [11.24, 5.53, 21.06], [8.88, 1.4, 21.06], [5.33, -1.98, 23.15], [5.41, 0.78, 23.14], [0.57, -1.98, 23.15], [3.06, -3.35, 23.14], [7.4, -1.26, 2.05], [2.57, -4.05, 2.04], [2.64, -1.26, 2.04], [4.93, 0.08, 2.04], [6.11, 2.14, 4.19], [1.44, -3.33, 4.19], [3.76, -1.99, 4.18], [3.81, 0.8, 4.18], [6.19, 0.81, 6.32], [1.36, -1.99, 6.33], [3.82, -3.33, 6.31], [6.13, -1.99, 6.3], [7.31, 0.02, 8.45], [0.22, -1.39, 8.54], [2.54, 0.02, 8.45], [5.0, -1.25, 8.44], [7.39, -1.38, 10.68], [2.46, -4.0, 10.7], [2.5, -1.39, 10.7], [4.86, 0.1, 10.68], [-0.69, -1.38, 12.61], [4.02, 1.38, 12.66], [4.05, -1.36, 12.6], [1.65, -0.0, 12.57], [1.64, -2.74, 12.63], [6.42, -0.0, 12.56], [0.08, -2.75, 14.72], [4.84, 0.02, 14.75], [4.85, -2.75, 14.72], [2.46, -1.38, 14.74], [2.47, -4.1, 14.73], [7.23, -1.36, 14.73], [-0.71, -1.37, 16.81], [4.02, 1.38, 16.84], [4.05, -1.37, 16.81], [1.66, 0.01, 16.8], [1.66, -2.75, 16.83], [6.42, 0.01, 16.81], [12.44, 2.15, 23.15], [12.53, 4.92, 23.14], [7.68, 2.15, 23.15], [10.17, 0.78, 23.14], [14.52, 2.87, 2.05], [9.69, 0.08, 2.04], [9.76, 2.87, 2.05], [12.05, 4.22, 2.04], [13.23, 6.27, 4.19], [8.56, 0.8, 4.19], [10.87, 2.14, 4.18], [10.92, 4.93, 4.18], [13.32, 4.93, 6.32], [8.49, 2.13, 6.33], [10.94, 0.8, 6.33], [13.25, 2.13, 6.33], [14.43, 4.29, 8.53], [7.34, 2.9, 8.46], [9.66, 4.16, 8.44], [12.15, 2.91, 8.46], [14.38, 2.8, 10.7], [9.6, 0.06, 10.71], [9.64, 2.78, 10.68], [12.05, 4.23, 10.68], [6.4, 2.78, 12.6], [11.15, 5.52, 12.64], [11.16, 2.77, 12.6], [8.77, 4.14, 12.56], [8.78, 1.39, 12.67], [13.55, 4.16, 12.58], [7.19, 1.39, 14.72], [11.96, 4.14, 14.74], [11.95, 1.39, 14.73], [9.57, 2.77, 14.74], [9.58, 0.01, 14.74], [14.32, 2.77, 14.74], [6.4, 2.76, 16.8], [11.14, 5.52, 16.83], [11.16, 2.76, 16.81], [8.78, 4.14, 16.81], [8.78, 1.38, 16.84], [13.54, 4.14, 16.81], [2.99, -0.6, 23.11], [0.63, -4.73, 23.11], [7.34, 1.48, 2.05], [4.99, -2.66, 2.05], [6.16, -0.59, 4.18], [1.4, -0.59, 4.18], [8.54, -0.61, 6.33], [3.77, -0.6, 6.32], [4.97, 1.49, 8.48], [2.62, -2.67, 8.46], [4.92, -2.67, 10.53], [10.11, 3.54, 23.11], [7.75, -0.6, 23.11], [14.46, 5.61, 2.05], [12.1, 1.48, 2.05], [13.27, 3.53, 4.18], [8.51, 3.53, 4.18], [15.64, 3.54, 6.32], [10.9, 3.54, 6.32], [12.01, 5.58, 8.43], [9.71, 1.42, 8.49], [7.23, 1.46, 10.53], [11.99, 1.45, 10.53]], "top_of_the_easiest_route_A": [[4.1, -1.3, 20.88], [6.51, -0.01, 20.89], [-0.66, -1.3, 20.88], [1.76, -0.01, 20.89], [0.09, -2.74, 18.99], [4.83, 0.02, 18.95], [4.85, -2.74, 18.99], [2.44, -1.38, 18.91], [2.47, -4.11, 18.95], [7.2, -1.38, 18.91], [11.22, 2.83, 20.88], [13.63, 4.13, 20.89], [6.46, 2.83, 20.88], [8.87, 4.13, 20.89], [7.21, 1.39, 18.99], [11.94, 4.15, 18.95], [11.97, 1.39, 18.99], [9.56, 2.75, 18.91], [9.59, 0.02, 18.95], [14.32, 2.75, 18.91], [4.13, 1.4, 21.06], [1.77, -2.74, 21.06], [11.24, 5.53, 21.06], [8.88, 1.4, 21.06], [5.32, -1.98, 23.14], [5.41, 0.78, 23.14], [0.56, -1.98, 23.14], [3.05, -3.35, 23.13], [7.39, -1.26, 2.03], [2.56, -4.05, 2.03], [2.63, -1.26, 2.03], [4.92, 0.08, 2.02], [6.1, 2.13, 4.17], [1.43, -3.33, 4.17], [3.74, -2.0, 4.16], [3.8, 0.8, 4.16], [6.18, 0.8, 6.29], [1.35, -1.97, 6.3], [3.81, -3.34, 6.3], [6.1, -2.0, 6.27], [7.3, 0.0, 8.45], [0.21, -1.39, 8.51], [2.6, 0.05, 8.41], [4.98, -1.33, 8.45], [7.32, -1.4, 10.68], [3.63, -3.06, 10.69], [0.86, -3.4, 10.6], [4.72, -0.02, 10.68], [-0.63, -1.37, 12.49], [4.01, 1.35, 12.7], [4.01, -1.4, 12.53], [1.64, 0.07, 12.7], [1.72, -2.76, 12.72], [6.4, -0.02, 12.54], [0.08, -2.76, 14.7], [4.84, -0.02, 14.74], [4.86, -2.73, 14.72], [2.48, -1.35, 14.76], [2.49, -4.13, 14.78], [7.24, -1.38, 14.7], [-0.71, -1.38, 16.81], [4.03, 1.38, 16.84], [4.05, -1.37, 16.81], [1.66, 0.02, 16.82], [1.66, -2.74, 16.83], [6.43, -0.0, 16.8], [12.44, 2.15, 23.14], [12.52, 4.92, 23.14], [7.68, 2.15, 23.14], [10.17, 0.78, 23.13], [14.51, 2.87, 2.03], [9.67, 0.08, 2.03], [9.75, 2.88, 2.04], [12.03, 4.22, 2.02], [13.21, 6.28, 4.16], [8.56, 0.8, 4.18], [10.85, 2.14, 4.18], [10.9, 4.92, 4.16], [13.28, 4.94, 6.25], [8.47, 2.13, 6.34], [10.93, 0.78, 6.33], [13.23, 2.13, 6.29], [14.34, 4.18, 8.39], [7.36, 2.89, 8.43], [9.64, 4.28, 8.55], [12.13, 2.91, 8.42], [14.4, 2.54, 10.72], [9.48, 0.27, 10.77], [9.59, 2.84, 10.73], [11.92, 4.3, 10.65], [6.41, 2.79, 12.62], [11.14, 5.54, 12.59], [11.16, 2.79, 12.62], [8.78, 4.11, 12.66], [8.77, 1.43, 12.72], [13.57, 4.13, 12.4], [7.18, 1.39, 14.74], [11.97, 4.18, 14.72], [11.97, 1.41, 14.78], [9.59, 2.76, 14.79], [9.57, 0.0, 14.76], [14.33, 2.78, 14.73], [6.4, 2.76, 16.82], [11.15, 5.52, 16.83], [11.18, 2.78, 16.82], [8.79, 4.15, 16.82], [8.77, 1.38, 16.84], [13.54, 4.15, 16.8], [2.99, -0.6, 23.1], [0.63, -4.73, 23.1], [7.34, 1.48, 2.04], [4.98, -2.66, 2.03], [6.14, -0.6, 4.15], [1.39, -0.59, 4.16], [8.53, -0.61, 6.32], [3.78, -0.6, 6.28], [4.94, 1.44, 8.45], [2.54, -2.71, 8.41], [2.0, -1.14, 10.58], [10.1, 3.54, 23.1], [7.74, -0.6, 23.1], [14.45, 5.61, 2.04], [12.09, 1.48, 2.04], [13.26, 3.53, 4.15], [8.5, 3.52, 4.17], [15.64, 3.54, 6.29], [10.87, 3.54, 6.32], [12.03, 5.59, 8.39], [9.72, 1.46, 8.51], [7.19, 1.44, 10.52], [11.99, 1.59, 10.52]]}, "run_times": ["search for forms and paths on the learned potential PET-MAD (131 atoms): 4,437 s on 16 vCPUs (AMD EPYC).", "r²SCAN relaxations of forms, paths and saddles in the DFT code, 33 runs (95 to 131 atoms): 237 to 1,336 s each on 8 vCPUs (AMD EPYC, Intel Xeon).", "search for forms and paths on the learned potential PET-MAD, 7 runs (95 to 131 atoms): 3 to 1,506 s each on 8 vCPUs (AMD EPYC, Intel Xeon).", "r²SCAN single point, with a search for lower electronic states, in the DFT code, 20 runs (131 atoms): 414 to 3,426 s each on 16 vCPUs (AMD EPYC, Intel Xeon, Intel Xeon 6975P-C, Intel Xeon Platinum 8488C).", "r²SCAN single point, with a search for lower electronic states, in the DFT code (131 atoms): 37 s on one H100.", "PBEsol stresses of the perfect crystal, for its lattice, in the DFT code (6 atoms): 76 s on 16 vCPUs (AMD EPYC).", "PBEsol single point, with a search for lower electronic states, in the DFT code, 3 runs (131 atoms): 19 to 20 s each on one H100.", "RPBE stresses of the perfect crystal, for its lattice, in the DFT code (6 atoms): 59 s on 16 vCPUs (AMD EPYC).", "RPBE single point, with a search for lower electronic states, in the DFT code, 3 runs (131 atoms): 17 to 18 s each on one H100.", "r²SCAN single point, with a search for lower electronic states, in the DFT code (132 atoms): 91 s on one H200.", "PBEsol single point, with a search for lower electronic states, in the DFT code (132 atoms): 19 s on one H200.", "RPBE single point, with a search for lower electronic states, in the DFT code (132 atoms): 17 s on one H200.", "r²SCAN single point, with a search for lower electronic states, in the DFT code, 8 runs (95 to 96 atoms): 295 to 504 s each on 8 vCPUs (AMD EPYC, Intel Xeon).", "PBEsol single point, with a search for lower electronic states, in the DFT code, 3 runs (95 to 96 atoms): 144 to 209 s each on 8 vCPUs (AMD EPYC, Intel Xeon).", "RPBE single point, with a search for lower electronic states, in the DFT code, 3 runs (95 to 96 atoms): 157 to 250 s each on 8 vCPUs (AMD EPYC, Intel Xeon)."]}